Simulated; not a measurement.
{"reaction": "Ir(acac)(CO)2 + H2 → IrH2(acac)(CO)2", "what": "Oxidative addition in the gas: the metal inserts into the H–H bond of H2.", "abbreviations": {"acac": "acetylacetonate, C5H7O2"}, "about": "One reaction of two uncharged molecules in the gas. The first is a precursor for atomic layer or chemical vapour deposition, a fragment of one or the product of its earlier exchanges, and the other a co-reactant, etchant, by-product or radical that it may meet. Such reactions run where doses overlap, and are only analogues of those on a surface. The reaction was listed by rule, so the same pair may react faster in another way, and its molecules may never have been made. Each is taken as a monomer, though some, such as BH3 and many of Al's, dimerise. Formulas show which atoms are joined, and no multiple bonds.", "method": {"program": "PySCF 2.15.1, in Gaussian basis sets with density fitting. Elements beyond Kr have scalar-relativistic core potentials, and lighter ones no relativity.", "search": "The learned potential OrbMol-v2 searched each molecule's shapes, conformers and spins. It sought the path from random guesses with the bonds half made, and by drawing the free molecules together, and followed each saddle down on both sides. Isomers of one complex are taken to interconvert freely.", "structures": "The lowest few forms of each molecule and the lowest path's saddles were relaxed in ωB97X-D3(BJ), in def2-TZVP with def2-SVP on C and H. So were that path's intermediates, and the reactants' complex and the deepest one where the potential binds them by over 34 kJ/mol, in one whole spin. That functional also gave the harmonic vibrations (by finite differences), the dipoles, the Mayer bond orders and the Hirshfeld charges, whose free atoms are spherical, spin-restricted Hartree–Fock ones.", "energies": "Single points on those structures in def2-TZVPD, with no counterpoise correction. ωB97M-V is the main method, and each molecule has the spin that is lowest in it. Open shells are unrestricted, and so is a singlet saddle, pair's complex or molecule with a partly filled d shell, where ωB97X-D3(BJ) finds that lower. Those states were tested for stability only in that functional, from which the others start. The d⁰ molecules of Cr, Ru and Os were tested too, unless a doubt says otherwise, but are taken as open shells only where all four functionals prefer that by 8 kJ/mol or more, since exact exchange favours it. Other singlet molecules are restricted and untested. r²SCAN has no exact exchange, and usually puts barriers too low. Spin–orbit coupling is left out, but for the levels of free O, OH and halogen atoms, which are from separate first-order PBE0 runs in our DFT code.", "thermal_terms": "Ideal gases at 1 bar, of rigid rotors with unscaled harmonic vibrations, each in one conformer. The entropy of modes under about 100 cm⁻¹ is damped by Grimme's formula. All the methods share these terms.", "rates": "Transition-state theory from the free reactants over each saddle, with Eckart's tunnelling. That is in series with their meeting, as hard spheres 5 Å across, and with the products' parting, by detailed balance with such a meeting (or for a single product, with its falling apart at kT/h). They're forward rates, in the limit of high pressure, with any complex in a steady state. An error of 10 kJ/mol changes one eightfold at 300 °C. The shared entropies' error can be tenfold too, and isn't in the spread."}, "known_errors": ["Against measurements on small molecules, ωB97M-V missed three of our five marks. Its reaction enthalpies are off by 7 kJ/mol on average (8%) in 27 cases with no transition metal, which passed, and by 20 (24%) in 14 with one, which missed. Its 16 rates of abstraction are off threefold on average, which passed. Its 12 other rates are off twentyfold, and their changes between like cases by 106%, which missed. The worst are its only two of transition metals: Ti(NMe2)4 with NH3 is ten million times too slow, for no known reason, and Fe(CO)4 with H2, which changes spin, 20,000 times too fast. Its 20 activation energies are off by 7 kJ/mol (42%), which missed. In that order CCSD(T), which lacks that Ti case, is off by 6%, 16%, elevenfold, eightfold and 21%. Four more cases have no calculated rate. Nearly all the rates are of silanes and germanes, and none is of Mo, W, Ru, Rh or Ir, nor of an exchange between centres, a silylation, an addition to an oxo or a transfer of O.", "In 47 random cases with a rate, most of them small, a separate search from other random starts gave one over ten times higher in 1 (2%), by 300,000 times, and over ten times lower in 2.", "DFT refines only the potential's lowest saddle for a stage, unless that fails. "], "molecules": {"Ir(acac)(CO)2": {"spin": "singlet", "charges_e": ["Ir +0.09"], "dipole_D": 4.24, "symmetry_number": 2}, "H2": {"spin": "singlet", "reacting_bonds": ["H–H 0.76 Å, order 1.00"], "dipole_D": 0.0, "symmetry_number": 2}, "IrH2(acac)(CO)2": {"spin": "singlet", "reacting_bonds": ["Ir–H 1.61 Å, order 0.85", "Ir–H 1.58 Å, order 0.88"], "charges_e": ["Ir +0.15"], "dipole_D": 2.81, "symmetry_number": 1}}, "the_parted_bond_in_the_product": "H–H 2.15 Å, order 0.03", "reaction_enthalpy_at_298_K_kJ_mol": {"ωB97M-V": -7.9, "PW6B95-D3(BJ)": 13.1, "PBE0-D3(BJ)": 1.5, "r²SCAN-D4": 1.6, "range": "21.0 kJ/mol, of values near zero", "signs": "differ"}, "of_which_zero_point_kJ_mol": 18.1, "reaction_entropy_at_298_K_J_mol_K": -102.9, "ωB97M-V_reaction_free_energy_at_1_bar_kJ_mol": {"100 °C": 30.9, "200 °C": 42.0, "300 °C": 53.4, "400 °C": 64.8}, "paths": [{"whole_spin": "singlet", "tries": 144, "path": "The lowest found. A lower one may exist.", "stages": [{"saddle_between": "the reactants' complex and the product, by descents on the potential, whose saddle is like this one", "imaginary_mode_cm-1": "309i", "enthalpy_over_the_free_reactants_at_298_K_kJ_mol": {"ωB97M-V": 94.4, "PW6B95-D3(BJ)": 109.4, "PBE0-D3(BJ)": 96.1, "r²SCAN-D4": 97.1, "range": "15.0 kJ/mol, 15% of their mean size", "signs": "agree"}, "of_which_zero_point_kJ_mol": 9.1, "entropy_at_298_K_J_mol_K": -104.8, "parting": ["H–H 0.93 Å, order 0.57"], "forming": ["Ir–H 1.79 Å, order 0.37", "Ir–H 1.72 Å, order 0.44"], "charge_on_the_first_reactants_atoms_e": -0.05, "structure_Å": "Ir 0.00 0.00 0.00; C -1.75 -3.90 1.37; H -2.81 -3.64 1.20; H -1.44 -4.54 0.53; H -1.66 -4.46 2.31; C -0.92 -2.64 1.35; O -1.08 -1.90 0.34; C -0.04 -2.39 2.43; H -0.04 -3.12 3.24; C 0.88 -1.35 2.54; C 1.81 -1.30 3.73; H 2.85 -1.34 3.38; H 1.67 -0.33 4.25; H 1.62 -2.12 4.44; O 1.08 -0.38 1.71; C -0.96 0.38 -1.54; O -1.57 0.60 -2.49; C 1.64 0.21 -0.92; O 2.64 0.39 -1.44; H -1.24 0.70 1.10; H -0.64 1.36 0.83"}]}], "rates": {"°C": [100, 200, 300, 400], "log10_rate_constant_cm3_per_molecule_and_s": {"ωB97M-V": [-25.1, -22.2, -20.3, -18.9], "PW6B95-D3(BJ)": [-27.2, -23.9, -21.7, -20.1], "PBE0-D3(BJ)": [-25.3, -22.4, -20.4, -19.1], "r²SCAN-D4": [-25.5, -22.5, -20.5, -19.2], "range": [2.1, 1.7, 1.4, 1.2]}, "ωB97M-V_log10_chance_per_collision": [-16.3, -13.4, -11.6, -10.3], "ωB97M-V_limited_at_300_°C_by": "a saddle", "ωB97M-V_tunnelling_factor_at_the_highest_saddle": [1.1, 1.0, 1.0, 1.0]}, "doubts": ["A single product has to lose its energy in collisions, so at a reactor's low pressure the rate can be far lower, or the product may fall apart in another way."], "run_times": ["search over shapes, conformers and spins, with the learned potential OrbMol-v2, 3 runs (2 to 21 atoms): 12 to 124 s each on 4 vCPUs (AMD EPYC, Intel Xeon).", "ωB97X-D3(BJ) relaxations and vibrations, and single points in four functionals, in PySCF, 2 runs (19 to 21 atoms): 1,615 to 2,687 s each on 16 vCPUs (AMD EPYC).", "ωB97X-D3(BJ) relaxations and vibrations, and single points in four functionals, in PySCF (2 atoms): 8 s on 4 vCPUs (AMD EPYC).", "search for a reaction's path, with the learned potential OrbMol-v2, 2 runs (21 atoms): 446 to 517 s each on 16 vCPUs (Intel Xeon).", "ωB97X-D3(BJ) saddle search and vibrations, and single points in four functionals, in PySCF (21 atoms): 1,575 s on 16 vCPUs (AMD EPYC)."]}